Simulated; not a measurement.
{"material": "Cmcm YGe₃(010) on Fm-3m LiH(100)", "family": "metals on semiconductors and insulators", "design": {"substrate": "LiH", "film": "YGe3", "fit": 1}, "method": "One abrupt interface between two stoichiometric slabs in vacuum, at 0 K, with the film strained to the substrate. Indices are on the axes of each space group's standard setting. Each crystal was relaxed beforehand in r²SCAN+rVV10 in VASP. The learned potential PET-MAD ranked its faces and endings, and with D3 chose the arrangement, and but for magnetic metals and some other magnets set the film's thinning and inner displacements and each slab's far face, which DFT holds as they are. r²SCAN+rVV10 in our DFT code (PAW, 480 eV, dipole correction) relaxed up to 6 Å on each side of the interface, and the same atoms of each slab alone, for up to three pairs of endings. The values are those of the pair with the highest work of separation less the cost of its two cuts, which is the potential's less what the bare slabs gain in DFT. Band edges are those of the unstrained bulk crystals in HSE06, plus any spin–orbit shift from r²SCAN in VASP, lined up by the atoms' potentials in each slab's middle, and followed to the interface along any field there.", "check_against_measurements": {"summary": "The barriers were compared with published measurements on 249 pairs, whatever face was measured and with a pair's two barriers related by its measured gap, and were 0.45 eV off for electrons and 0.53 for holes (root mean square), with the largest misses on wide gaps. Their differences between two substrates under one metal beat predicting none, though for electrons only narrowly without the gaps of over 5 eV, but those between two metals on one substrate didn't: they were 0.44 eV off against 0.38, though 70% of those measured at 0.2 eV or more had the right sign. The works were compared with those of 62 pairs, mostly from liquid drops on ceramics or glass and then raised by 28% (the median by which the solid metals' calculated surface energies exceed their liquids' measured surface tensions), and were 0.76 J/m² too high on average, most of all on nitrides, SiC and diamond, and their differences were worse than predicting none (1.04 against 0.54 J/m²). The dipole is unchecked. Where two metals' barriers were calculated to differ by 0.65 eV or more, the measured difference was typically a third of that, so a ranking of metals is the calculation's, and may not hold in real contacts. The 25 electron barriers that were calculated at 0.6 eV or less, with 1.5 eV or more for holes, were 0.5 eV too low on average. About a fifth of the library was added after this comparison: most of its magnets, ordered alloys and semimetals, every crystal of over 24 atoms, and those with Pr, Nd or a noble gas. Eleven electron barriers with those metals, seven of them Cr's, were then 0.77 eV off, or 0.43 without Cr on BN, which was 2.2 eV too low. Three more were stopped unfinished.", "properties": {"electron barrier": {"bar": "missed, with an error in a change of substrate of 0.63 eV, against a bar of 0.40 and 1.31 for predicting no change", "least_change_taken_as_resolved": "0.65 eV"}, "hole barrier": {"bar": "missed, with an error in a change of substrate of 0.80 eV, against a bar of 0.40 and 1.71 for predicting no change", "least_change_taken_as_resolved": "0.8 eV"}}, "failed": {"a barrier's change between two metals on one substrate": "an error of 0.44 eV, against a bar of 0.40 and 0.38 for predicting no change", "work of separation": "an error in a change of 1.04 J/m², against a bar of 0.45 and 0.54 for predicting no change"}}, "known_limit": "Against measurements of liquid metals on crystals with a gap, this method's works of separation did worse than predicting no change. They are those of ideal, clean faces, and can be many times the measured ones, above all on diamond, SiC and nitrides. Our DFT code often warns that a k-mesh, which is shifted off Γ, lacks the crystal's symmetry. For 107 bulk crystals with that warning, the HSE06 gaps were within 0.1 eV of VASP's. Its effect on the slabs is untested.", "warnings": ["Nothing tests how far the two crystals would react in time, or whether this interface could be grown. Other faces, endings or oxygen contents can give very different values."], "substrate": {"formula": "LiH", "space_group": "Fm-3m", "lattice_lengths_A": [3.991, 3.991, 3.991], "face": "(100)", "cells_in_the_ending": 1, "outer_planes_before_relaxing": "LiH, LiH at 2.0 Å", "on_the_relaxed_bare_face": "each element's outermost atom lies at a depth of 0.0 Å for H and 0.0 Å for Li", "hse06_gap_eV": 3.96, "r2scan_rvv10_gap_without_spin_orbit_coupling_eV": 3.59, "spin_orbit_coupling_included": false, "bare_ionisation_energy_eV": 5.19, "bare_electron_affinity_eV": 1.23}, "film": {"formula": "YGe3", "space_group": "Cmcm", "lattice_lengths_A": [3.998, 21.045, 3.886], "face": "(010)", "cells_in_the_ending": 1, "outer_planes_before_relaxing": "Y, Ge at 1.0 Å, Ge at 2.6 Å", "on_the_relaxed_bare_face": "each element's outermost atom lies at a depth of 0.0 Å for Y and 0.5 Å for Ge", "note": "The lattice lengths are the unstrained crystal's, and the bare levels the strained film's.", "bare_work_function_eV": 2.69}, "fit": "1 cell of YGe₃(010) on 2 of LiH(100), with [100] along [001], in 15.9 Å² and 52 atoms; the film is strained by +2.7% and −0.2% in the plane and −0.6% along its normal", "values": {"electron_barrier_eV": 0.5, "hole_barrier_eV": 3.46, "work_of_separation_J_per_m2": 0.64, "shortest_distance_across_A": 2.4, "interface_dipole_eV": 0.96}, "standard_errors": {}, "definitions": {"electron_barrier_eV": "The substrate's conduction edge less the Fermi level.", "hole_barrier_eV": "The Fermi level less the substrate's valence edge.", "work_of_separation_J_per_m2": "The energy to part the interface into two relaxed slabs, with the film still strained.", "shortest_distance_across_A": "The shortest distance between an atom of the substrate and one of the film.", "interface_dipole_eV": "How far joining raises the film's levels against the substrate's, from where a common vacuum level puts them."}, "search": ["the learned potential PET-MAD, with D3's dispersion, relaxed 30 placings of 3 pairs of endings, and has a work of separation of 0.85 J/m² for this one", "LiH ends, before relaxing and in one cell of its face, in LiH, LiH at 2.0 Å", "YGe₃ ends, before relaxing and in one cell of its face, in Y, Ge at 1.0 Å, Ge at 2.6 Å"], "other_endings": ["in the same DFT with YGe₃ ending in Ge₂, Ge₂ at 2.5 Å, which ranks 0.23 J/m² behind: electron barrier 2.74 eV, hole barrier 1.23 eV, dipole +0.81 eV and work of separation 0.39 J/m², with a bare work function of 4.77 eV for YGe₃ and Ge–H nearest across (its joined cell's furthest atom, of Ge, moved 0.13 Å)", "in the same DFT with YGe₃ ending in Ge₂, Y at 2.3 Å, which ranks 0.36 J/m² behind: electron barrier 1.57 eV, hole barrier 2.40 eV, dipole +2.21 eV and work of separation 0.22 J/m², with a bare work function of 5.00 eV for YGe₃ and Ge–H nearest across (its joined cell's furthest atom, of H, moved 0.69 Å; less sure, for a rearranged bare slab)"], "bonding": "shortest distance across 2.40 Å (Y–H, the film's atom first); contacts within 1.17 times their covalent radii and 0.7 Å of both atoms' shortest: Y–H 6.3 per nm² at 2.40 Å", "structure": {"cell_A": [[2.822, 2.822, 0.0], [-2.822, 2.822, 0.0], [0.0, 0.0, 50.4]], "symbols": "Li H Li H Li H Li H Li H Li H Li H Li H Li H Li H Li H Li H Li H Li H Li H Li H Li H Li H Ge Ge Ge Ge Y Ge Ge Y Ge Ge Ge Ge Y Ge Ge Y", "substrate_atoms": 36, "positions_from_the_learned_potential_A": [[-0.0, 5.64, 6.71], [1.41, 1.41, 6.65], [1.41, 1.41, 8.63], [-2.82, 2.82, 8.63], [2.82, 2.82, 10.61], [1.41, 1.41, 10.61], [1.41, 1.41, 12.61], [-0.0, 2.82, 12.61], [0.0, 0.0, 14.6], [1.41, 1.41, 14.6], [1.41, 1.41, 16.6], [-0.0, 2.82, 16.6], [0.0, 0.0, 18.54], [-1.41, 4.23, 18.58], [1.42, 1.42, 20.44], [-2.81, 2.83, 20.59], [-2.81, 2.83, 22.54], [-1.4, 4.23, 23.02], [-0.0, 2.82, 6.71], [-1.41, 1.41, 6.65], [1.41, 4.23, 8.63], [0.0, 2.82, 8.63], [-0.0, 2.82, 10.61], [1.41, 4.23, 10.61], [1.41, 4.23, 12.61], [-0.0, 5.64, 12.61], [0.0, 2.82, 14.6], [1.41, 4.23, 14.6], [1.41, 4.23, 16.6], [2.82, 2.82, 16.6], [0.0, 2.83, 18.54], [-1.41, 1.41, 18.58], [-1.4, 1.42, 20.55], [0.01, 2.82, 20.58], [0.01, 2.82, 22.54], [-1.4, 1.42, 22.4], [-2.75, 2.81, 43.75], [0.07, 2.81, 43.74], [-2.75, 2.83, 41.26], [0.04, 2.82, 41.24], [-1.35, 1.41, 38.98], [-1.35, 4.23, 38.03], [0.06, 2.82, 36.44], [-2.76, 2.82, 35.49], [-1.35, 4.23, 33.26], [-1.35, 1.4, 33.23], [-1.35, 4.23, 30.79], [-1.36, 1.41, 30.76], [0.06, 2.82, 28.55], [-2.76, 2.82, 27.59], [-1.36, 1.41, 25.87], [-1.36, 4.23, 25.35]], "relaxed_positions_A": [[-0.0, 5.64, 6.71], [1.41, 1.41, 6.65], [1.41, 1.41, 8.63], [-2.82, 2.82, 8.63], [2.82, 2.82, 10.61], [1.41, 1.41, 10.61], [1.41, 1.41, 12.61], [0.0, 2.82, 12.61], [0.0, 0.0, 14.6], [1.41, 1.41, 14.6], [1.41, 1.41, 16.6], [0.0, 2.82, 16.6], [0.0, 0.0, 18.58], [-1.41, 4.23, 18.58], [1.42, 1.41, 20.51], [-2.82, 2.82, 20.58], [-2.81, 2.83, 22.66], [-1.4, 4.23, 23.02], [-0.0, 2.82, 6.71], [-1.41, 1.41, 6.65], [1.41, 4.23, 8.63], [0.0, 2.82, 8.63], [0.0, 2.82, 10.61], [1.41, 4.23, 10.61], [1.41, 4.23, 12.61], [0.0, 5.64, 12.61], [0.0, 2.82, 14.6], [1.41, 4.23, 14.6], [1.41, 4.23, 16.6], [2.82, 2.82, 16.6], [0.0, 2.82, 18.58], [-1.41, 1.41, 18.57], [-1.4, 1.41, 20.59], [0.01, 2.82, 20.58], [0.01, 2.82, 22.64], [-1.4, 1.41, 22.41], [-2.77, 2.81, 43.81], [0.06, 2.81, 43.79], [-2.77, 2.83, 41.32], [0.03, 2.83, 41.29], [-1.37, 1.41, 39.03], [-1.37, 4.23, 38.08], [0.04, 2.82, 36.49], [-2.78, 2.82, 35.54], [-1.37, 4.23, 33.31], [-1.37, 1.4, 33.28], [-1.37, 4.23, 30.84], [-1.37, 1.41, 30.81], [0.04, 2.82, 28.59], [-2.78, 2.82, 27.65], [-1.37, 1.41, 25.89], [-1.38, 4.23, 25.42]], "largest_force_eV_per_A": 0.03}, "run_times": ["structure search with the learned potential PET-MAD and D3 (52 atoms): 93 s on 16 vCPUs (Intel Xeon).", "r²SCAN+rVV10 potentials and edges of a bulk crystal in our DFT code (2 atoms): 5 s on 16 vCPUs (AMD EPYC).", "HSE06 band edges of a bulk crystal in our DFT code (2 atoms): 6 s on 16 vCPUs (Intel Xeon).", "r²SCAN+rVV10 relaxation of a slab in our DFT code, 7 runs (16 to 52 atoms): 31 to 134 s each on 16 vCPUs (Intel Xeon).", "r²SCAN+rVV10 single point of a slab in our DFT code, 4 runs (16 to 52 atoms): 19 to 212 s each on 16 vCPUs (Intel Xeon).", "r²SCAN+rVV10 single point of a slab in our DFT code, 3 runs (16 to 52 atoms): 55 to 191 s each on 16 vCPUs (Intel Xeon)."]}